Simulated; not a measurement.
{"material": "Fd-3m LaRu₂(110) on R3c BiFeO₃(11-20)", "family": "metals on semiconductors and insulators", "design": {"substrate": "BiFeO3", "film": "LaRu2", "fit": 1}, "method": "One abrupt interface between two stoichiometric slabs in vacuum, at 0 K, with the film strained to the substrate. Indices are on the axes of each space group's standard setting. Each crystal was relaxed beforehand in r²SCAN+rVV10 in VASP. The learned potential PET-MAD ranked its faces and endings, and with D3 chose the arrangement, and but for magnetic metals and some other magnets set the film's thinning and inner displacements and each slab's far face, which DFT holds as they are. r²SCAN+rVV10 in our DFT code (PAW, 480 eV, dipole correction) relaxed up to 6 Å on each side of the interface, and the same atoms of each slab alone, for up to three pairs of endings. The values are those of the pair with the highest work of separation less the cost of its two cuts, which is the potential's less what the bare slabs gain in DFT. Band edges are those of the unstrained bulk crystals in HSE06, plus any spin–orbit shift from r²SCAN in VASP, lined up by the atoms' potentials in each slab's middle, and followed to the interface along any field there.", "check_against_measurements": {"summary": "The barriers were compared with published measurements on 249 pairs, whatever face was measured and with a pair's two barriers related by its measured gap, and were 0.45 eV off for electrons and 0.53 for holes (root mean square), with the largest misses on wide gaps. Their differences between two substrates under one metal beat predicting none, though for electrons only narrowly without the gaps of over 5 eV, but those between two metals on one substrate didn't: they were 0.44 eV off against 0.38, though 70% of those measured at 0.2 eV or more had the right sign. The works were compared with those of 62 pairs, mostly from liquid drops on ceramics or glass and then raised by 28% (the median by which the solid metals' calculated surface energies exceed their liquids' measured surface tensions), and were 0.76 J/m² too high on average, most of all on nitrides, SiC and diamond, and their differences were worse than predicting none (1.04 against 0.54 J/m²). The dipole is unchecked. Where two metals' barriers were calculated to differ by 0.65 eV or more, the measured difference was typically a third of that, so a ranking of metals is the calculation's, and may not hold in real contacts. The 25 electron barriers that were calculated at 0.6 eV or less, with 1.5 eV or more for holes, were 0.5 eV too low on average. About a fifth of the library was added after this comparison: most of its magnets, ordered alloys and semimetals, every crystal of over 24 atoms, and those with Pr, Nd or a noble gas. Eleven electron barriers with those metals, seven of them Cr's, were then 0.77 eV off, or 0.43 without Cr on BN, which was 2.2 eV too low. Three more were stopped unfinished.", "properties": {"electron barrier": {"bar": "missed, with an error in a change of substrate of 0.63 eV, against a bar of 0.40 and 1.31 for predicting no change", "least_change_taken_as_resolved": "0.65 eV"}, "hole barrier": {"bar": "missed, with an error in a change of substrate of 0.80 eV, against a bar of 0.40 and 1.71 for predicting no change", "least_change_taken_as_resolved": "0.8 eV"}}, "failed": {"a barrier's change between two metals on one substrate": "an error of 0.44 eV, against a bar of 0.40 and 0.38 for predicting no change", "work of separation": "an error in a change of 1.04 J/m², against a bar of 0.45 and 0.54 for predicting no change"}}, "known_limit": "Against measurements of liquid metals on crystals with a gap, this method's works of separation did worse than predicting no change. They are those of ideal, clean faces, and can be many times the measured ones, above all on diamond, SiC and nitrides. Our DFT code often warns that a k-mesh, which is shifted off Γ, lacks the crystal's symmetry. For 107 bulk crystals with that warning, the HSE06 gaps were within 0.1 eV of VASP's. Its effect on the slabs is untested.", "warnings": ["HSE06 can miss a magnet's gap by over 1 eV. It makes those of iron(III)'s and chromium(III)'s oxides too wide, and those of manganese(II)'s compounds too narrow.", "Nothing tests how far the two crystals would react in time, or whether this interface could be grown. Other faces, endings or oxygen contents can give very different values."], "caution": "Some of these results are doubtful; see the notes after them.", "substrate": {"formula": "BiFeO3", "space_group": "R3c", "lattice_lengths_A": [5.558, 5.558, 13.717], "face": "(11-20)", "cells_in_the_ending": 1, "outer_planes_before_relaxing": "O, O at 0.4 Å, O at 1.3 Å, Bi₂Fe₂ at 1.7 Å (the cut goes through a plane of O₂, and leaves it partly filled, with O)", "on_the_relaxed_bare_face": "each element's outermost atom lies at a depth of 0.0 Å for O, 0.9 Å for Bi and 1.2 Å for Fe", "space_group_note": "The group is that without the spins. The cell was relaxed in a magnetic order of lower symmetry.", "hse06_gap_eV": 3.38, "r2scan_rvv10_gap_without_spin_orbit_coupling_eV": 1.89, "spin_orbit_coupling_included": false, "bare_ionisation_energy_eV": 7.25, "bare_electron_affinity_eV": 3.87}, "film": {"formula": "LaRu2", "space_group": "Fd-3m", "lattice_lengths_A": [7.657, 7.657, 7.657], "face": "(110)", "cells_in_the_ending": 1, "outer_planes_before_relaxing": "Ru₂, La₂Ru₂ at 1.4 Å, Ru₂ at 2.7 Å", "on_the_relaxed_bare_face": "each element's outermost atom lies at a depth of 0.0 Å for Ru and 0.5 Å for La", "note": "The lattice lengths are the unstrained crystal's, and the bare levels the strained film's.", "bare_work_function_eV": 3.58}, "fit": "1 cell of LaRu₂(110) on 1 of BiFeO₃(11-20), with [1-10] along [1-10-1], in 44.0 Å² and 100 atoms; the film is strained by +3.4% and +2.6% in the plane and −4.8% along its normal", "values": {"electron_barrier_eV": 0.92, "hole_barrier_eV": 2.46, "work_of_separation_J_per_m2": 3.23, "shortest_distance_across_A": 2.01, "interface_dipole_eV": -1.21}, "standard_errors": {}, "definitions": {"electron_barrier_eV": "The substrate's conduction edge less the Fermi level.", "hole_barrier_eV": "The Fermi level less the substrate's valence edge.", "work_of_separation_J_per_m2": "The energy to part the interface into two relaxed slabs, with the film still strained.", "shortest_distance_across_A": "The shortest distance between an atom of the substrate and one of the film.", "interface_dipole_eV": "How far joining raises the film's levels against the substrate's, from where a common vacuum level puts them."}, "search": ["the learned potential PET-MAD, with D3's dispersion, relaxed 126 placings of 9 pairs of endings, and has a work of separation of 3.11 J/m² for this one", "BiFeO₃ ends, before relaxing and in one cell of its face, in O, O at 0.4 Å, O at 1.3 Å, Bi₂Fe₂ at 1.7 Å (the cut goes through a plane of O₂, and leaves it partly filled, with O)", "LaRu₂ ends, before relaxing and in one cell of its face, in Ru₂, La₂Ru₂ at 1.4 Å, Ru₂ at 2.7 Å", "the potential has no spin, and was given Ga in place of Fe"], "other_endings": ["in the same DFT with BiFeO₃ ending in O, O at 0.4 Å, O at 1.1 Å, Bi₂Fe₂ at 1.5 Å (the cut goes through a plane of O₃, and leaves it partly filled, with O), which ranks 0.22 J/m² behind: electron barrier 0.98 eV, hole barrier 2.40 eV, dipole −1.35 eV and work of separation 3.03 J/m², with a bare ionisation energy of 7.32 eV for BiFeO₃ and Ru–O nearest across (its joined cell's furthest atom, of O, moved 2.71 Å; less sure, for a rearranged joined cell and the start of a reaction or of mixing)", "1 more pair of endings gave no result in DFT"], "bonding": "shortest distance across 2.01 Å (Ru–O, the film's atom first); contacts within 1.17 times their covalent radii and 0.7 Å of both atoms' shortest: Ru–O 6.8 per nm² at 2.01–2.36 Å, La–O 9.1 per nm² at 2.30–2.46 Å, Ru–Bi 6.8 per nm² at 2.70–2.85 Å", "magnetism": ["bulk BiFeO₃ is antiferromagnetic, with 4.0 µB on Fe, which came lowest from 6 collinear starts in VASP's r²SCAN before it was relaxed, by 89 meV for each magnetic atom; longer and non-collinear orders weren't tried, and the real crystal's may differ", "in our DFT code's spheres, which differ from VASP's, its magnetic atoms nearest the interface have 3.4 to 3.5 µB on Fe, against 3.5 to 3.6 µB on Fe at the bare face; inside the slab they have 3.7 µB on Fe", "BiFeO₃'s cells are counted as magnetic ones, and its slab's moments needn't cancel", "BiFeO₃'s edges leave out spin–orbit coupling", "with spins started as in the bulk, the joined cell has −6.8 µB, and its parts 0.0"], "moments_of_the_structures_atoms_bohr_magnetons": [0.14, -0.21, -0.03, 0.0, -0.0, 3.6, -3.48, 0.12, 0.01, 0.09, -0.07, -0.08, -0.06, 0.0, 0.0, 3.72, -3.72, 0.06, 0.08, 0.07, -0.09, -0.07, -0.06, 0.0, 0.0, 3.72, -3.74, 0.06, 0.06, 0.07, -0.06, -0.07, -0.06, -0.0, 0.0, 3.74, -3.74, 0.06, 0.07, 0.06, -0.07, -0.06, -0.07, -0.0, 0.0, 3.74, -3.74, 0.07, 0.04, 0.07, -0.09, -0.09, -0.03, 0.0, 0.0, 3.69, -3.71, 0.02, 0.09, 0.02, -0.02, 0.02, 0.04, 0.07, -0.0, 3.48, -3.4, -0.0, 0.13, -0.11, 0.03, 0.01, -0.08, -0.08, -0.54, -0.39, 0.04, 0.04, -0.33, -0.34, -0.45, -0.55, 0.06, 0.06, -0.41, -0.37, -0.66, -0.49, 0.06, 0.05, -0.51, -0.54, -0.58, -0.41, 0.01, 0.02, -0.42, -0.16, -0.02, -0.25], "structure": {"cell_A": [[5.586, 0.0, 0.0], [0.056, 7.88, 0.0], [0.0, 0.0, 46.08]], "symbols": "O O O Bi Bi Fe Fe O O O O O O Bi Bi Fe Fe O O O O O O Bi Bi Fe Fe O O O O O O Bi Bi Fe Fe O O O O O O Bi Bi Fe Fe O O O O O O Bi Bi Fe Fe O O O O O O Bi Bi Fe Fe O O O La La Ru Ru Ru Ru La La Ru Ru Ru Ru La La Ru Ru Ru Ru La La Ru Ru Ru Ru La La Ru Ru Ru Ru", "substrate_atoms": 70, "positions_from_the_learned_potential_A": [[4.06, 2.03, 7.04], [4.91, 6.39, 6.87], [0.68, 3.94, 7.52], [2.9, 3.82, 7.99], [3.66, 0.0, 7.76], [0.04, 2.31, 8.19], [0.36, 5.73, 8.19], [0.05, 0.49, 8.53], [2.01, 5.81, 9.12], [4.42, 2.89, 9.52], [1.8, 2.57, 9.41], [4.82, 5.99, 9.73], [3.38, 0.29, 10.42], [5.58, 0.07, 10.86], [5.56, 4.09, 10.99], [3.05, 6.15, 10.75], [3.07, 2.18, 10.81], [3.35, 4.31, 11.32], [4.87, 2.12, 12.0], [1.76, 6.57, 12.12], [4.55, 6.59, 12.34], [2.11, 2.11, 12.49], [0.61, 4.24, 13.23], [2.86, 3.97, 13.61], [2.83, 0.03, 13.61], [0.33, 2.19, 13.61], [0.36, 6.13, 13.61], [0.58, 0.3, 14.0], [2.14, 6.05, 14.74], [4.52, 2.65, 14.88], [1.73, 2.65, 15.12], [4.93, 6.05, 15.27], [3.37, 0.3, 16.01], [0.04, 0.03, 16.39], [0.07, 3.97, 16.39], [3.15, 6.13, 16.39], [3.13, 2.19, 16.39], [3.4, 4.24, 16.78], [4.9, 2.11, 17.52], [1.76, 6.59, 17.66], [4.55, 6.59, 17.9], [2.11, 2.11, 18.05], [0.61, 4.24, 18.79], [2.86, 3.97, 19.17], [2.83, 0.03, 19.17], [0.33, 2.19, 19.17], [0.36, 6.13, 19.17], [0.58, 0.3, 19.55], [2.14, 6.05, 20.3], [4.64, 2.49, 20.61], [1.75, 2.64, 20.62], [4.89, 6.09, 20.77], [3.28, 0.34, 21.62], [5.53, 0.19, 21.84], [5.6, 4.16, 21.75], [3.09, 6.1, 21.99], [3.02, 2.28, 22.0], [3.44, 4.2, 22.19], [4.49, 1.73, 23.55], [1.68, 6.58, 23.17], [4.51, 6.63, 23.34], [1.77, 1.85, 23.48], [0.17, 4.22, 24.15], [3.08, 4.79, 26.01], [3.03, 0.32, 24.5], [0.33, 2.45, 24.53], [0.37, 6.0, 24.37], [2.97, 1.3, 26.57], [0.38, 1.95, 26.25], [0.52, 7.01, 25.86], [1.83, 7.75, 38.78], [4.5, 2.78, 39.21], [0.43, 4.93, 38.57], [3.09, 4.92, 38.58], [4.6, 6.76, 37.42], [1.72, 2.97, 37.4], [4.53, 3.89, 36.1], [1.76, 5.88, 36.09], [3.19, 0.99, 36.51], [0.25, 0.99, 36.54], [1.72, 2.88, 34.9], [4.52, 6.85, 34.91], [1.72, 7.84, 33.72], [4.46, 1.9, 33.72], [0.31, 4.85, 33.68], [3.11, 4.88, 33.71], [4.52, 6.92, 32.32], [1.67, 2.82, 32.31], [4.53, 3.83, 31.1], [1.67, 5.89, 31.1], [3.07, 0.83, 30.86], [0.34, 0.84, 30.99], [1.79, 2.73, 29.82], [4.43, 6.97, 29.71], [1.79, 7.68, 27.87], [4.54, 2.02, 28.1], [0.44, 4.75, 28.46], [3.09, 4.91, 28.76], [4.81, 6.34, 27.34], [1.77, 2.95, 27.41]], "relaxed_positions_A": [[4.06, 2.03, 7.04], [4.91, 6.39, 6.87], [0.68, 3.94, 7.52], [2.9, 3.82, 7.99], [3.66, 0.0, 7.76], [0.04, 2.31, 8.19], [0.36, 5.73, 8.19], [0.05, 0.49, 8.53], [2.01, 5.81, 9.12], [4.42, 2.89, 9.52], [1.8, 2.57, 9.41], [4.82, 5.99, 9.73], [3.38, 0.29, 10.42], [5.58, 0.07, 10.86], [5.56, 4.09, 10.99], [3.05, 6.15, 10.75], [3.07, 2.18, 10.81], [3.35, 4.31, 11.32], [4.87, 2.12, 12.0], [1.76, 6.57, 12.12], [4.55, 6.59, 12.34], [2.11, 2.11, 12.49], [0.61, 4.24, 13.23], [2.86, 3.97, 13.61], [2.83, 0.03, 13.61], [0.33, 2.19, 13.61], [0.36, 6.13, 13.61], [0.58, 0.3, 14.0], [2.14, 6.05, 14.74], [4.52, 2.65, 14.88], [1.73, 2.65, 15.12], [4.93, 6.05, 15.27], [3.37, 0.3, 16.01], [0.04, 0.03, 16.39], [0.07, 3.97, 16.39], [3.15, 6.13, 16.39], [3.13, 2.19, 16.39], [3.4, 4.24, 16.78], [4.9, 2.11, 17.52], [1.76, 6.59, 17.66], [4.55, 6.59, 17.9], [2.11, 2.11, 18.05], [0.61, 4.24, 18.79], [2.86, 3.97, 19.17], [2.83, 0.03, 19.17], [0.33, 2.19, 19.17], [0.36, 6.13, 19.17], [0.58, 0.3, 19.55], [2.14, 6.05, 20.3], [4.59, 2.57, 20.57], [1.75, 2.67, 20.63], [4.91, 6.05, 20.8], [3.29, 0.33, 21.53], [5.51, 0.16, 21.91], [5.54, 4.18, 21.84], [3.04, 6.14, 22.04], [2.99, 2.29, 22.03], [3.39, 4.23, 22.26], [4.51, 1.73, 23.51], [1.62, 6.62, 23.22], [4.5, 6.66, 23.35], [1.76, 1.83, 23.51], [0.14, 4.24, 24.23], [2.79, 4.92, 25.96], [3.1, 0.36, 24.57], [0.33, 2.46, 24.6], [0.37, 6.03, 24.55], [2.7, 1.43, 26.53], [0.09, 1.99, 26.37], [-0.04, 7.24, 25.91], [1.56, 7.86, 38.81], [4.23, 2.89, 39.23], [0.16, 5.04, 38.59], [2.82, 5.02, 38.61], [4.33, 6.87, 37.45], [1.45, 3.07, 37.43], [4.26, 4.0, 36.13], [1.49, 5.99, 36.12], [2.92, 1.1, 36.54], [-0.02, 1.1, 36.57], [1.44, 2.98, 34.93], [4.25, 6.96, 34.94], [1.45, 7.95, 33.75], [4.19, 2.0, 33.75], [0.04, 4.96, 33.71], [2.84, 4.99, 33.74], [4.25, 7.03, 32.35], [1.4, 2.93, 32.34], [4.25, 3.95, 31.14], [1.42, 6.01, 31.15], [2.73, 0.95, 30.89], [0.05, 0.93, 30.93], [1.46, 2.84, 29.84], [4.2, 7.18, 29.73], [1.43, 7.85, 27.78], [4.15, 2.25, 28.12], [0.16, 4.94, 28.49], [2.76, 5.08, 28.8], [4.42, 6.51, 27.41], [1.36, 3.16, 27.42]], "largest_force_eV_per_A": 0.051}, "notes_on_the_results": {"warnings": ["BiFeO₃'s bare levels, and so the dipole, are those of its partly filled plane, and may be far from a real surface's. So may the line-up, where the crystals hardly bond.", "The joined cell has rearranged, moving an atom of O in BiFeO₃ by 2.8 Å, and another search could end elsewhere.", "The crystals have begun to react or mix, and the values include that. These atoms have lost at least half of their shortest bonds to their own crystal, and are bonded to the other: 1 Bi of BiFeO₃ (from O to Ru) and 1 O of BiFeO₃ (from Fe to La)."]}, "run_times": ["structure search with the learned potential PET-MAD and D3 (100 atoms): 686 s on 16 vCPUs (AMD EPYC).", "r²SCAN+rVV10 potentials and edges of a bulk crystal in our DFT code (10 atoms): 40 s on 16 vCPUs (AMD EPYC).", "HSE06 band edges of a bulk crystal in our DFT code (10 atoms): 28 s on 16 vCPUs (AMD EPYC).", "r²SCAN+rVV10 relaxation of a slab in our DFT code, 8 runs (30 to 100 atoms): 60 to 3,456 s each on 16 vCPUs (AMD EPYC, Intel Xeon).", "r²SCAN+rVV10 single point of a slab in our DFT code, 2 runs (100 atoms): 348 to 442 s each on 60 vCPUs (Intel Xeon).", "r²SCAN+rVV10 single point of a slab in our DFT code, 4 runs (30 to 70 atoms): 34 to 163 s each on 16 vCPUs (AMD EPYC).", "r²SCAN+rVV10 single point of a slab in our DFT code, with no result: 7,479 s on 60 vCPUs (Intel Xeon)."]}